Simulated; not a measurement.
{"material": "Fm-3m PbSe(111) on R-3m Bi₂Se₃(0001)", "family": "junctions of semiconductors and insulators", "design": {"substrate": "Bi2Se3", "film": "PbSe", "fit": 1}, "method": "One abrupt interface between two stoichiometric slabs in vacuum, at 0 K, with the film strained to the substrate. Indices are on the axes of each space group's standard setting. Each crystal was relaxed beforehand in r²SCAN+rVV10 in VASP. The learned potential PET-MAD ranked its faces and endings, and with D3 chose the arrangement, and but for magnetic metals and some other magnets set the film's thinning and inner displacements and each slab's far face, which DFT holds as they are. r²SCAN+rVV10 in our DFT code (PAW, 480 eV, dipole correction) relaxed up to 6 Å on each side of the interface, and the same atoms of each slab alone, for up to three pairs of endings. The values are those of the pair with the highest work of separation less the cost of its two cuts, which is the potential's less what the bare slabs gain in DFT. Band edges are those of the unstrained bulk crystals in HSE06, plus any spin–orbit shift, lined up by the atoms' potentials in each slab's middle, and followed to the interface along any field there. The spin–orbit shifts of Bi₂Se₃ and PbSe are HSE06's own, on that build. They're how far the whole zone's edges move, against the mean potential, when the coupling is turned on.", "check_against_measurements": {"summary": "The valence offsets were compared with published measurements on 103 pairs, whatever face was measured, and the conduction offsets on 40, many of them derived from measured gaps. They were 0.91 and 0.93 eV off (root mean square). Half of the valence offsets were within 0.38 eV, but 19 missed by over 1 eV, and the worst by 3.9 eV. Sorted afterwards, those with a face that is said to be made neutral by a partly filled plane, or with a warning of a field, did no better than predicting no change, and those with a gap of over 6 eV were about 1.2 eV off. The work and the dipole are unchecked. About a fifth of the library was added after this comparison: most of its magnets, ordered alloys and semimetals, every crystal of over 24 atoms, and those with Pr, Nd or a noble gas.", "properties": {"valence offset": {"bar": "missed, with a mean error in a change of 0.92 eV, against a bar of 0.35 and 1.76 for predicting no change", "least_change_taken_as_resolved": "0.95 eV"}, "conduction offset": {"bar": "missed, with a mean error in a change of 0.70 eV, against a bar of 0.35 and 1.42 for predicting no change", "least_change_taken_as_resolved": "0.95 eV"}}}, "known_limit": "Our DFT code often warns that a k-mesh, which is shifted off Γ, lacks the crystal's symmetry. For 107 bulk crystals with that warning, the HSE06 gaps were within 0.1 eV of VASP's. Its effect on the slabs is untested.", "warnings": ["Nothing tests how far the two crystals would react in time, or whether this interface could be grown. Other faces, endings or oxygen contents can give very different values."], "caution": "Some of these results are doubtful; see the notes after them.", "substrate": {"formula": "Bi2Se3", "space_group": "R-3m", "lattice_lengths_A": [4.148, 4.148, 29.205], "face": "(0001)", "cells_in_the_ending": 1, "outer_planes_before_relaxing": "Se, Bi at 1.6 Å", "on_the_relaxed_bare_face": "each element's outermost atom lies at a depth of 0.0 Å for Se and 1.6 Å for Bi", "hse06_gap_eV": null, "r2scan_rvv10_gap_without_spin_orbit_coupling_eV": 0.57, "spin_orbit_coupling_included": true, "bare_ionisation_energy_eV": null, "bare_electron_affinity_eV": null}, "film": {"formula": "PbSe", "space_group": "Fm-3m", "lattice_lengths_A": [6.145, 6.145, 6.145], "face": "(111)", "cells_in_the_ending": 2, "outer_planes_before_relaxing": "Pb, Se₂ at 1.8 Å", "on_the_relaxed_bare_face": "each element's outermost atom lies at a depth of 0.0 Å for Pb and 1.3 Å for Se", "note": "The lattice lengths are the unstrained crystal's, and the bare levels the strained film's.", "hse06_gap_eV": 0.15, "r2scan_rvv10_gap_without_spin_orbit_coupling_eV": 0.57, "spin_orbit_coupling_included": true, "bare_ionisation_energy_eV": 3.94, "bare_electron_affinity_eV": 3.79}, "fit": "2 cells of PbSe(111) on 2 of Bi₂Se₃(0001), with [1-10] along [1-210], in 29.8 Å² and 58 atoms; the film is strained by −4.5% and −4.5% in the plane and +5.8% along its normal", "values": {"valence_offset_eV": null, "conduction_offset_eV": null, "work_of_separation_J_per_m2": 0.34, "shortest_distance_across_A": 3.39, "interface_dipole_eV": null, "alignment": null}, "standard_errors": {"valence_offset_eV": null, "conduction_offset_eV": null, "interface_dipole_eV": null}, "definitions": {"valence_offset_eV": "The film's valence edge less the substrate's.", "conduction_offset_eV": "The film's conduction edge less the substrate's.", "work_of_separation_J_per_m2": "The energy to part the interface into two relaxed slabs, with the film still strained.", "shortest_distance_across_A": "The shortest distance between an atom of the substrate and one of the film.", "interface_dipole_eV": "How far joining raises the film's levels against the substrate's, from where a common vacuum level puts them.", "standard_errors": "Rough allowances for tied endings, a field in a slab, charge in r²SCAN's bands or a semimetal's gap on the k-mesh. They aren't statistical, and leave out the method's own error."}, "search": ["the learned potential PET-MAD, with D3's dispersion, relaxed 32 placings, and has a work of separation of 0.46 J/m² for this one", "Bi₂Se₃ ends, before relaxing and in one cell of its face, in Se, Bi at 1.6 Å", "PbSe(111) is made neutral by a partly filled outer plane, and ends, before relaxing and in 2 cells of its face, in Pb, Se₂ at 1.8 Å"], "other_endings": [], "bonding": "shortest distance across 3.39 Å (Pb–Se, the film's atom first); contacts within 1.17 times their covalent radii and 0.7 Å of both atoms' shortest: none", "structure": {"cell_A": [[4.148, 0.0, 0.0], [0.0, 7.184, 0.0], [0.0, 0.0, 69.12]], "symbols": "Se Bi Se Bi Se Se Bi Se Bi Se Se Bi Se Bi Se Se Bi Se Bi Se Se Bi Se Bi Se Se Bi Se Bi Se Pb Se Se Pb Pb Se Se Pb Pb Se Se Pb Pb Se Se Pb Pb Se Se Pb Pb Se Se Pb Pb Se Se Pb", "substrate_atoms": 30, "positions_from_the_learned_potential_A": [[2.08, 3.6, 7.42], [2.08, 1.2, 8.96], [0.01, 2.4, 10.9], [4.15, 0.0, 12.81], [2.07, 1.2, 14.37], [4.15, 2.39, 17.12], [4.15, 0.0, 18.68], [2.07, 1.2, 20.61], [4.15, 2.39, 22.55], [0.0, 0.0, 24.11], [2.07, 1.2, 26.86], [4.15, 2.39, 28.41], [4.14, 7.18, 30.37], [2.06, 1.21, 32.27], [4.14, 2.41, 33.83], [0.01, 0.01, 7.42], [0.01, 4.8, 8.96], [2.08, 5.99, 10.9], [2.07, 3.59, 12.81], [0.0, 4.79, 14.37], [2.07, 5.99, 17.12], [2.07, 3.59, 18.68], [4.15, 4.79, 20.61], [2.07, 5.99, 22.55], [2.07, 3.59, 24.11], [4.15, 4.79, 26.86], [2.07, 5.99, 28.41], [2.07, 3.59, 30.38], [4.13, 4.78, 32.23], [2.07, 5.97, 33.82], [2.07, 6.16, 61.7], [2.07, 1.24, 60.12], [4.14, 4.83, 60.31], [2.07, 3.66, 58.17], [4.14, 0.07, 58.42], [2.06, 6.01, 56.34], [4.14, 2.45, 56.46], [2.06, 1.24, 54.53], [4.14, 4.83, 54.53], [2.06, 3.63, 52.65], [4.14, 0.04, 52.65], [2.06, 6.03, 50.77], [4.14, 2.43, 50.77], [2.06, 1.24, 48.89], [4.14, 4.83, 48.89], [2.06, 3.63, 47.02], [4.14, 0.04, 47.02], [2.06, 6.03, 45.14], [4.14, 2.43, 45.14], [2.06, 1.24, 43.26], [4.14, 4.83, 43.26], [2.06, 3.62, 41.42], [4.14, 0.05, 41.5], [2.07, 5.99, 39.38], [4.14, 2.43, 39.6], [2.07, 1.29, 37.63], [4.14, 4.78, 37.73], [4.14, 7.13, 36.17]], "relaxed_positions_A": [[2.08, 3.6, 7.42], [2.08, 1.2, 8.96], [0.01, 2.4, 10.9], [4.15, 0.0, 12.81], [2.07, 1.2, 14.37], [4.15, 2.39, 17.12], [4.15, 0.0, 18.68], [2.07, 1.2, 20.61], [4.15, 2.39, 22.55], [0.0, 0.0, 24.11], [2.07, 1.2, 26.86], [4.15, 2.39, 28.41], [4.15, 7.19, 30.36], [2.07, 1.2, 32.3], [4.15, 2.41, 33.86], [0.01, 0.01, 7.42], [0.01, 4.8, 8.96], [2.08, 5.99, 10.9], [2.07, 3.59, 12.81], [0.0, 4.79, 14.37], [2.07, 5.99, 17.12], [2.07, 3.59, 18.68], [4.15, 4.79, 20.61], [2.07, 5.99, 22.55], [2.07, 3.59, 24.11], [4.15, 4.79, 26.86], [2.07, 5.99, 28.41], [2.07, 3.58, 30.35], [4.15, 4.77, 32.26], [2.07, 5.96, 33.83], [2.07, 6.17, 61.69], [2.07, 1.25, 60.11], [4.14, 4.84, 60.3], [2.07, 3.67, 58.16], [4.14, 0.08, 58.41], [2.07, 6.02, 56.33], [4.14, 2.46, 56.45], [2.07, 1.25, 54.52], [4.14, 4.84, 54.52], [2.07, 3.64, 52.64], [4.14, 0.05, 52.64], [2.07, 6.03, 50.76], [4.14, 2.44, 50.76], [2.07, 1.25, 48.88], [4.14, 4.84, 48.88], [2.07, 3.64, 47.01], [4.14, 0.05, 47.01], [2.07, 6.03, 45.13], [4.14, 2.44, 45.13], [2.07, 1.25, 43.25], [4.14, 4.84, 43.25], [2.07, 3.65, 41.35], [4.14, 0.04, 41.45], [2.07, 5.99, 39.4], [4.14, 2.42, 39.64], [2.07, 1.34, 37.58], [4.14, 4.75, 37.7], [4.14, 7.13, 36.25]], "largest_force_eV_per_A": 0.01}, "notes_on_the_results": {"warnings": ["Over the whole zone, and with spin–orbit coupling, HSE06 leaves Bi₂Se₃ next to no gap, so it has no band edges to line up.", "PbSe's bare levels, and so the dipole, are those of its partly filled plane, and may be far from a real surface's. So may the line-up, where the crystals hardly bond.", "Spin–orbit coupling may close or invert PbSe's gap, so its edges may be out by a few tenths of an eV.", "The comparison with measurements had no search of the whole zone, and took every spin–orbit shift from r²SCAN, so it doesn't test how the edges of PbSe are found here."], "why_null": "Values of valence_offset_eV, conduction_offset_eV, interface_dipole_eV, alignment, hse06_gap_eV, bare_ionisation_energy_eV and bare_electron_affinity_eV that aren't known to be sound are left out."}, "run_times": ["structure search with the learned potential PET-MAD and D3 (58 atoms): 111 s on 16 vCPUs (AMD EPYC).", "r²SCAN+rVV10 potentials and edges of a bulk crystal in our DFT code, 2 runs (2 to 5 atoms): 4 to 10 s each on 16 vCPUs (AMD EPYC, Intel Xeon).", "HSE06 band edges of a bulk crystal in our DFT code, 2 runs (2 to 5 atoms): 6 to 9 s each on 16 vCPUs (AMD EPYC).", "r²SCAN+rVV10 relaxation of a slab in our DFT code, 3 runs (28 to 58 atoms): 27 to 185 s each on 16 vCPUs (AMD EPYC).", "r²SCAN+rVV10 single point of a slab in our DFT code, 3 runs (28 to 58 atoms): 26 to 143 s each on 16 vCPUs (AMD EPYC).", "HSE06 band edges of Bi₂Se₃, at listed points and over the zone, in our DFT code (5 atoms): 15 s on 16 vCPUs (AMD EPYC).", "HSE06 band edges of Bi₂Se₃ over the zone, without and with spin–orbit coupling, each started from r²SCAN, in our DFT code (5 atoms): 351 s on 16 vCPUs (Intel Xeon).", "HSE06 band edges of PbSe, at listed points and over the zone, in our DFT code (2 atoms): 9 s on 16 vCPUs (Intel Xeon).", "HSE06 band edges of PbSe over the zone, without and with spin–orbit coupling, each started from r²SCAN, in our DFT code (2 atoms): 41 s on 16 vCPUs (Intel Xeon)."]}